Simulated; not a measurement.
{"series": "Adsorption of CHF3 on rutile TiO₂(110)", "what_changes": "how the surface is ended", "about": "These values are gathered from the members' own records, and the series may have further members that aren't given here. A pair of members is compared in the methods that have both. The methods disagree on it if two put it in opposite orders, each by more than any stated margin, and it's otherwise too close to tell if one is within that margin. Signs are counted likewise. A percentage is null where the mean size is within the margin. Agreement between methods doesn't show that they're right.", "quantities": [{"quantity": "adsorption energy, in eV", "methods_and_checks": ["Plane-wave PAW DFT, with one adsorbate in a periodic slab's cell. A learned potential proposed the poses, r²SCAN+rVV10 relaxed the best, and the other functionals took its lowest structure, which they relaxed again on metals and left as it was elsewhere, so another form may be lower in them. Each value is for the lowest structure found in which the adsorbate stays whole, counted from the clean slab and the free adsorbate, and is negative for binding. A member that reacted in every start, or in effect in its lowest structure, is missing. Reactions weren't searched for and no barrier was calculated, so a member with no remark on a lower product may be only metastable too. Members can also differ in their cell, as each one's coverage shows, and unlike surfaces in their slab's thickness and in how fully they're ended."], "members": [{"member": "bare rutile TiO₂(110)", "note": "0.9 per nm²; F bonded to the surface's Ti at 2.51 Å; its class is unchecked against measurements", "r²SCAN+rVV10": -0.67, "rev-vdW-DF2": -0.48, "RPBE-D3": -0.34, "HSE06-D3": -0.52, "ωB97M-V": -0.66}, {"member": "chlorinated rutile TiO₂(110), with 2.6 terminal Cl and 2.6 bridging Cl per nm²", "note": "0.9 per nm²; F bonded to the surface's Ti at 2.36 Å; its class is unchecked against measurements", "r²SCAN+rVV10": -0.68, "rev-vdW-DF2": -0.47, "RPBE-D3": -0.29, "HSE06-D3": -0.51, "ωB97M-V": -0.69}, {"member": "fluorinated rutile TiO₂(110), with 5.2 terminal F and 5.2 bridging F per nm²", "note": "0.9 per nm²; no bond to the surface; counted from a metastable form of the clean slab; its class is unchecked against measurements", "r²SCAN+rVV10": -0.27, "rev-vdW-DF2": -0.18, "RPBE-D3": -0.15, "HSE06-D3": -0.21, "ωB97M-V": -0.25}], "agreement": {"margin": 0.05, "all methods": {"on_each_member's_sign": {"agree": 3, "disagree": 0}, "on_each_pair's_order": {"agree": 2, "disagree": 0, "too_close_to_tell": 1}}, "rev-vdW-DF2 against r²SCAN+rVV10": {"on_each_member's_sign": {"agree": 3, "disagree": 0}, "on_each_pair's_order": {"agree": 2, "disagree": 0, "too_close_to_tell": 1}, "mean_difference": 0.163, "mean_absolute_difference_as_percent_of_the_mean_size": 30.2, "mean_absolute_difference_in_changes_between_members_as_percent_of_their_mean_size": 29.3}, "RPBE-D3 against r²SCAN+rVV10": {"on_each_member's_sign": {"agree": 3, "disagree": 0}, "on_each_pair's_order": {"agree": 2, "disagree": 0, "too_close_to_tell": 1}, "mean_difference": 0.28, "mean_absolute_difference_as_percent_of_the_mean_size": 51.9, "mean_absolute_difference_in_changes_between_members_as_percent_of_their_mean_size": 65.9}, "HSE06-D3 against r²SCAN+rVV10": {"on_each_member's_sign": {"agree": 3, "disagree": 0}, "on_each_pair's_order": {"agree": 2, "disagree": 0, "too_close_to_tell": 1}, "mean_difference": 0.127, "mean_absolute_difference_as_percent_of_the_mean_size": 23.5, "mean_absolute_difference_in_changes_between_members_as_percent_of_their_mean_size": 26.8}, "ωB97M-V against r²SCAN+rVV10": {"on_each_member's_sign": {"agree": 3, "disagree": 0}, "on_each_pair's_order": {"agree": 2, "disagree": 0, "too_close_to_tell": 1}, "mean_difference": 0.00667, "mean_absolute_difference_as_percent_of_the_mean_size": 2.5, "mean_absolute_difference_in_changes_between_members_as_percent_of_their_mean_size": 7.3}}}]}